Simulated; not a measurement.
{"formula": "RbSi3BO8", "space_group": "C2", "property": "Bader charges", "method": {"name": "r²SCAN, with Bader's analysis of the density", "program": "our DFT code", "known_error": "In our tests on over 100 crystals, our DFT code's and VASP's mean charges of an element differed by 0.01 e in the median, and by about 0.3 e at most, in perchlorates, where our DFT code's match a calculation with all the electrons."}, "notes": ["A Bader charge is not an oxidation state: in a salt it's usually smaller, and in an alloy it also counts how the atoms share the space.", "Our own script averages the atoms' charges, and gives any maximum of the density on a bond between two like atoms of a non-metal or metalloid to those atoms.", "The remaining notes are on the crystal's structure and ground state.", "The gap in r²SCAN is typically 20 to 30% too narrow, by our tests."], "values": {"mean_charges_e": {"Rb": 0.9, "Si": 3.35, "B": 2.47, "O": -1.68}, "mean_basin_volumes_Å3": {"Rb": 25.6, "Si": 2.7, "B": 1.1, "O": 16.5}}, "structure": {"cell": {"a": 8.672, "b": 12.394, "c": 6.905, "beta": 115.72}, "sites": [["Rb", "4c", 0.1882, 0, 0.8412], ["Si", "4c", 0.0085, 0.3219, 0.2342], ["Si", "4c", 0.0215, 0.7145, 0.2322], ["Si", "4c", 0.2305, 0.1278, 0.3432], ["B", "4c", 0.238, 0.8924, 0.3468], ["O", "2a", 0, 0.3587, 0], ["O", "2a", 0, 0.6737, 0], ["O", "4c", 0.0485, 0.1915, 0.2619], ["O", "4c", 0.0716, 0.8381, 0.2874], ["O", "4c", 0.1607, 0.6897, 0.7638], ["O", "4c", 0.1607, 0.3887, 0.4188], ["O", "4c", 0.1677, 0.6345, 0.3976], ["O", "4c", 0.1761, 0.3425, 0.7722], ["O", "4c", 0.1923, 0.0051, 0.2716]], "relaxed_in": "r²SCAN", "starting_structure": "a guess, made by putting other elements into another crystal's structure, and relaxing or resizing it with learned potentials"}, "ground_state": {"method": "r²SCAN", "program": "our DFT code", "energy_above_hull_meV_per_atom": 1, "magnetic_order": "none"}, "run_times": {"this_property": ["Our DFT code, r²SCAN single point with Bader charges (26 atoms, 120 k-points): 19 s on 16 vCPUs (Intel Xeon)."]}}